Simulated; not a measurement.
{"title": "Ordered monolayers of R–OH (R = octadecyl) on bare rutile GeO₂(110)", "method": "Plane-wave PAW DFT in VASP 6.6.1, at 0 K with no vibrations. rev-vdW-DF2 relaxed the structures, and r²SCAN+rVV10, optB88-vdW and BEEF-vdW are single points on those. The three vdW-DFs use VASP's recommended PAW datasets at 500 eV, and r²SCAN+rVV10 harder ones at 600 eV. The single points have real-space projectors, a dipole correction and on a metal a finer mesh of k-points than the relaxations. Smearing is Gaussian, of 0.15 eV on a metal and otherwise 0.03, and energies are extrapolated to none. At each density, rigid molecules with extended chains were packed from random starts, the learned potential PET-MAD-S with D3 relaxed and varied the best of those, and DFT relaxed the lowest few. The free molecule is the lowest of up to four conformers, with its chain extended. A second search on the potential began from the lowest arrangements of the heads and their protons that it had found with ethyl tails.", "known_errors": "This kind of calculation missed our marks against measured monolayers, each of which was compared at its measured density, or else at the one with the lowest energy per molecule. For 33 layers the change of work function was off by 0.5 to 0.6 eV (69 to 87%, by the functional), mostly too negative, which is about as poor as guessing one value. Only 8 of those were measured from a clean face, and there rev-vdW-DF2 was off by 0.4 eV (56%). The tilts of 22 were off by 23° (109%), mostly too large. The thicknesses of 13 were off by 18%, and the densities of 18 by 19%, both mostly too small. The energies are unchecked. A second, harder search of 55 random layers found a packing over 0.1 eV lower for 3 of them, by up to 0.3 eV (16%). It moved their changes of work function, which depend strongly on the packing, by about 0.14 eV (12%) on average, and by up to 1.6 eV. Finer k-points moved 16 layers' energies by at most 0.02 eV (0.3% on average). The layer is a perfect crystal with at most three molecules in its cell, on a flat face. So small a cell can space the heads unevenly, which overstates a layer's crowding. A real layer has disordered chains, domains and pinholes, and may rebuild the face, as thiolates do on Cu, Ag and Au by binding adatoms. The search started from the stated form of the head, with acidic protons free to move, so another form may be lower. No barrier to forming the layer, or to its falling apart, was calculated. The energies leave out the entropy that a gas loses on binding, and any solvent, so they don't by themselves say which density forms. ", "face": {"name": "bare rutile GeO₂(110)", "made": "The slab was cut from the bulk crystal, with 4 trilayers, of which the lowest 2 are held. Its back is bare and relaxed. It keeps the lattice constants of r²SCAN+rVV10, and was relaxed again in each layer's own cell.", "caveat": "Binding on this face changes with the number of layers. On the bare slab, split water is bound about 0.1 eV (7%) more weakly than with five or six."}, "molecule": {"formula": "C₁₈H₃₈O", "smiles": "OCCCCCCCCCCCCCCCCCC", "R": "octadecyl"}, "equation": "R–OH → RO* + H*", "notation": "* marks what is on the face, and a negative energy is downhill from the clean face and the gas. The H* is on one of the face's anions. A tilt is from the face's normal, and the thickness runs from the clean face's highest atom to each molecule's highest, both other than H, and is averaged over the cell's molecules. The change of work function is that of the vacuum level over the face, against that under the slab. It leaves out band bending.", "layers": [{"molecules_per_nm²": 4.2, "area_per_molecule_Å²": 23.8, "molecules_in_the_cell": 3, "k_points": "2×3", "energy_of_the_equation_per_molecule_eV": {"rev-vdW-DF2": -2.71, "r²SCAN+rVV10": -2.93, "optB88-vdW": -3.37, "BEEF-vdW": -1.87}, "energy_per_area_in_rev-vdW-DF2_eV_per_nm²": -11.4, "change_of_work_function_eV": {"rev-vdW-DF2": -2.24, "r²SCAN+rVV10": -2.29, "optB88-vdW": -2.24, "BEEF-vdW": -2.19}, "tilt_of_each_tail_degrees": [43, 45, 43], "thickness_Å": 17.7, "gauche_bonds_within_the_cell's_tails": 0, "each_molecule's_bonds_to_the_face_Å": ["O–Ge 2.03", "O–Ge 1.96", "O–Ge 1.91"], "packings_relaxed_with_the_potential": 477, "DFT's_other_packings_above_it_eV_per_molecule": [0.01, 0.12], "notes_on_the_results": {"doubts": ["Protons moved as it relaxed. In each cell the molecules have given 2 to the face, where by the equation they give 3. The values are of the relaxed structure."]}}, {"molecules_per_nm²": 3.74, "area_per_molecule_Å²": 26.8, "molecules_in_the_cell": 2, "k_points": "2×3", "energy_of_the_equation_per_molecule_eV": {"rev-vdW-DF2": -2.9, "r²SCAN+rVV10": -3.12, "optB88-vdW": -3.56, "BEEF-vdW": -2.31}, "energy_per_area_in_rev-vdW-DF2_eV_per_nm²": -10.8, "change_of_work_function_eV": {"rev-vdW-DF2": -2.28, "r²SCAN+rVV10": -2.33, "optB88-vdW": -2.29, "BEEF-vdW": -2.25}, "tilt_of_each_tail_degrees": [48, 48], "thickness_Å": 16.4, "gauche_bonds_within_the_cell's_tails": 0, "each_molecule's_bonds_to_the_face_Å": ["O–Ge 1.92", "O–Ge 2.03"], "packings_relaxed_with_the_potential": 471, "DFT's_other_packings_above_it_eV_per_molecule": [0.16, 0.23], "notes_on_the_results": {"doubts": ["Protons moved as it relaxed. In each cell the molecules have given 1 to the face, where by the equation they give 2. The values are of the relaxed structure."]}}, {"molecules_per_nm²": 2.8, "area_per_molecule_Å²": 35.7, "molecules_in_the_cell": 1, "k_points": "3×3", "energy_of_the_equation_per_molecule_eV": {"rev-vdW-DF2": -2.93, "r²SCAN+rVV10": -3.15, "optB88-vdW": -3.57, "BEEF-vdW": -2.32}, "energy_per_area_in_rev-vdW-DF2_eV_per_nm²": -8.2, "change_of_work_function_eV": {"rev-vdW-DF2": -1.46, "r²SCAN+rVV10": -1.5, "optB88-vdW": -1.46, "BEEF-vdW": -1.42}, "tilt_of_each_tail_degrees": [61], "thickness_Å": 12.7, "gauche_bonds_within_the_cell's_tails": 0, "each_molecule's_bonds_to_the_face_Å": ["O–Ge 1.86"], "packings_relaxed_with_the_potential": 229, "DFT's_other_packings_above_it_eV_per_molecule": [0.06, 0.21]}], "between_the_densities": {"molecules_per_nm²_with_the_lowest_energy_per_molecule": {"rev-vdW-DF2": 2.8, "r²SCAN+rVV10": 2.8, "optB88-vdW": 2.8, "BEEF-vdW": 2.8}, "one_density_is_within_0.05_eV_of_the_lowest_in_every_method": true, "energy_of_each_added_molecule_eV": {"from 2.80 to 3.74 per nm²": {"rev-vdW-DF2": -2.8, "r²SCAN+rVV10": -3.1, "optB88-vdW": -3.5, "BEEF-vdW": -2.3}, "from 3.74 to 4.20 per nm²": {"rev-vdW-DF2": -1.2, "r²SCAN+rVV10": -1.4, "optB88-vdW": -1.9, "BEEF-vdW": 1.7}}, "note": "An added molecule's energy is a small difference between two layers, which magnifies their errors several times."}, "structure_of_one_layer": {"molecules_per_nm²": 4.2, "cell_Å": [[9.302, 6.722, 0.0], [-3.643, 5.041, 0.0], [0.0, 0.0, 54.0]], "atoms_Å": ["O 5.15 7.56 1.00 held", "Ge 6.97 5.04 2.46 held", "Ge 6.32 8.40 2.07 held", "O 7.46 6.82 2.16 held", "O 5.17 9.99 2.16 held", "O 5.15 7.56 3.44 held", "O 6.97 5.04 4.26 held", "Ge 5.15 7.56 5.28 held", "Ge 1.16 0.84 5.51 held", "O 5.60 9.39 5.39 held", "O 7.03 7.41 5.39 held", "O 6.97 5.04 6.68 held", "O 5.15 7.60 7.29", "Ge 6.96 5.06 8.67", "Ge 6.30 8.41 8.56", "O 7.41 6.87 8.54", "O 5.18 9.96 8.62", "O 5.15 7.54 9.80", "O 6.89 5.13 10.58", "Ge 5.08 7.64 11.80", "Ge 1.10 0.86 11.77", "O 5.58 9.44 11.66", "O 6.96 7.47 11.91", "O 6.99 5.01 13.06", "O 7.48 9.24 1.00 held", "Ge 9.30 6.72 2.46 held", "Ge -0.66 3.36 2.07 held", "O 0.48 1.78 2.16 held", "O -1.81 4.94 2.16 held", "O 7.48 9.24 3.44 held", "O 9.30 6.72 4.26 held", "Ge 7.48 9.24 5.28 held", "Ge 3.49 2.52 5.51 held", "O -1.38 4.35 5.39 held", "O 0.05 2.37 5.39 held", "O 9.30 6.72 6.68 held", "O 7.46 9.26 7.33", "Ge 9.28 6.74 8.63", "Ge -0.67 3.37 8.55", "O 0.45 1.84 8.55", "O -1.78 4.92 8.62", "O 7.49 9.21 9.80", "O 9.22 6.82 10.49", "Ge 7.45 9.28 11.72", "Ge 3.50 2.61 11.81", "O -1.40 4.38 11.63", "O 0.04 2.45 11.80", "O 9.32 6.73 12.96", "O 0.50 4.20 1.00 held", "Ge 2.32 1.68 2.46 held", "Ge 1.67 5.04 2.07 held", "O 2.81 3.46 2.16 held", "O 0.52 6.62 2.16 held", "O 0.50 4.20 3.44 held", "O 2.32 1.68 4.26 held", "Ge 0.50 4.20 5.28 held", "Ge 5.81 4.20 5.51 held", "O 0.95 6.03 5.39 held", "O 2.38 4.05 5.39 held", "O 2.32 1.68 6.68 held", "O 0.46 4.21 7.29", "Ge 2.31 1.70 8.66", "Ge 1.64 5.04 8.45", "O 2.76 3.51 8.53", "O 0.54 6.60 8.61", "O 0.53 4.21 9.77", "O 2.29 1.77 10.57", "Ge 0.46 4.27 11.73", "Ge 5.73 4.23 11.81", "O 0.98 6.09 11.67", "O 2.34 4.15 11.86", "O 2.35 1.66 13.05", "O 2.83 5.88 1.00 held", "Ge 4.65 3.36 2.46 held", "Ge 3.99 6.72 2.07 held", "O 5.13 5.14 2.16 held", "O 2.85 8.31 2.16 held", "O 2.83 5.88 3.44 held", "O 4.65 3.36 4.26 held", "Ge 2.83 5.88 5.28 held", "Ge 8.14 5.88 5.51 held", "O 3.28 7.71 5.39 held", "O 4.70 5.73 5.39 held", "O 4.65 3.36 6.68 held", "O 2.81 5.91 7.27", "Ge 4.63 3.39 8.62", "Ge 4.01 6.75 8.47", "O 5.10 5.20 8.53", "O 2.86 8.28 8.61", "O 2.85 5.84 9.67", "O 4.56 3.49 10.49", "Ge 2.80 5.92 11.45", "Ge 8.14 5.96 11.81", "O 3.19 7.71 11.61", "O 4.61 5.81 11.90", "O 4.64 3.37 13.00", "O -5.41 7.84 13.73", "C -5.34 6.78 14.75", "C -5.09 7.39 16.12", "C -5.95 8.61 16.47", "C -5.77 9.03 17.92", "C -6.49 10.32 18.29", "C -6.29 10.72 19.75", "C -7.00 12.01 20.14", "C -6.79 12.40 21.60", "C -7.52 13.68 22.00", "C -7.31 14.06 23.47", "C -8.05 15.33 23.88", "C -7.84 15.70 25.34", "C -8.59 16.95 25.77", "C -8.39 17.31 27.24", "C -9.16 18.55 27.68", "C -8.96 18.90 29.16", "C -9.74 20.14 29.59", "C -9.56 20.47 31.07", "H -4.55 6.07 14.48", "H -6.32 6.29 14.70", "H -5.28 6.59 16.86", "H -4.02 7.64 16.23", "H -7.01 8.40 16.26", "H -5.69 9.46 15.80", "H -6.12 8.21 18.59", "H -4.69 9.14 18.15", "H -7.57 10.21 18.09", "H -6.14 11.14 17.63", "H -6.64 9.90 20.41", "H -5.20 10.82 19.96", "H -6.65 12.84 19.48", "H -8.08 11.91 19.94", "H -5.71 12.51 21.80", "H -7.13 11.57 22.25", "H -8.60 13.57 21.80", "H -7.18 14.52 21.35", "H -7.64 13.22 24.11", "H -6.22 14.18 23.67", "H -9.13 15.20 23.68", "H -7.72 16.17 23.23", "H -8.16 14.85 25.98", "H -6.76 15.83 25.54", "H -8.28 17.81 25.13", "H -9.67 16.81 25.58", "H -7.30 17.46 27.43", "H -8.69 16.45 27.87", "H -8.85 19.42 27.06", "H -10.23 18.41 27.47", "H -9.28 18.03 29.78", "H -7.89 19.04 29.37", "H -9.43 21.00 28.97", "H -10.81 19.99 29.37", "H -9.90 19.64 31.71", "H -10.13 21.37 31.36", "H -8.50 20.65 31.31", "O 0.16 4.53 13.64", "C 1.30 4.65 14.52", "C 0.94 5.16 15.90", "C 0.25 6.53 16.01", "C 0.34 7.01 17.46", "C -0.39 8.31 17.76", "C -0.24 8.74 19.22", "C -0.96 10.04 19.57", "C -0.80 10.44 21.04", "C -1.52 11.73 21.40", "C -1.36 12.12 22.87", "C -2.09 13.41 23.25", "C -1.93 13.79 24.72", "C -2.66 15.07 25.10", "C -2.51 15.45 26.57", "C -3.26 16.72 26.95", "C -3.15 17.10 28.42", "C -3.93 18.38 28.76", "C -3.87 18.77 30.23", "H 2.02 5.35 14.06", "H 1.81 3.67 14.59", "H 0.35 4.41 16.45", "H 1.91 5.23 16.44", "H -0.81 6.45 15.70", "H 0.73 7.26 15.33", "H -0.06 6.22 18.13", "H 1.40 7.11 17.74", "H -1.46 8.21 17.51", "H 0.01 9.11 17.10", "H -0.62 7.93 19.87", "H 0.83 8.84 19.47", "H -0.58 10.85 18.93", "H -2.04 9.94 19.33", "H 0.27 10.53 21.28", "H -1.18 9.62 21.68", "H -2.60 11.64 21.16", "H -1.14 12.55 20.76", "H -1.73 11.29 23.51", "H -0.29 12.22 23.11", "H -3.16 13.31 23.01", "H -1.71 14.24 22.61", "H -2.29 12.96 25.35", "H -0.85 13.90 24.96", "H -2.29 15.91 24.47", "H -3.74 14.97 24.85", "H -1.44 15.57 26.82", "H -2.87 14.61 27.20", "H -2.90 17.56 26.32", "H -4.33 16.60 26.69", "H -3.51 16.27 29.05", "H -2.08 17.24 28.69", "H -3.54 19.21 28.14", "H -4.98 18.24 28.45", "H -4.33 17.99 30.87", "H -4.41 19.71 30.42", "H -2.83 18.90 30.57", "O 4.79 8.00 13.65", "C 4.09 7.08 14.50", "C 4.14 7.53 15.96", "C 3.43 8.85 16.27", "C 3.53 9.20 17.76", "C 2.84 10.50 18.14", "C 3.00 10.86 19.62", "C 2.31 12.16 20.02", "C 2.48 12.51 21.50", "C 1.79 13.82 21.89", "C 1.95 14.17 23.37", "C 1.26 15.48 23.76", "C 1.41 15.82 25.25", "C 0.71 17.12 25.64", "C 0.84 17.46 27.12", "C 0.13 18.75 27.51", "C 0.23 19.10 29.00", "C -0.49 20.40 29.35", "C -0.40 20.78 30.82", "H 4.54 6.07 14.41", "H 3.03 7.02 14.18", "H 3.68 6.72 16.56", "H 5.20 7.59 16.29", "H 2.37 8.78 15.97", "H 3.87 9.67 15.68", "H 3.11 8.37 18.36", "H 4.60 9.26 18.04", "H 1.76 10.44 17.89", "H 3.24 11.33 17.52", "H 2.60 10.03 20.24", "H 4.08 10.92 19.87", "H 2.71 12.99 19.40", "H 1.24 12.10 19.77", "H 3.56 12.57 21.74", "H 2.08 11.69 22.12", "H 0.72 13.76 21.64", "H 2.20 14.64 21.27", "H 1.55 13.34 23.99", "H 3.03 14.23 23.62", "H 0.19 15.42 23.50", "H 1.67 16.30 23.15", "H 1.01 14.99 25.86", "H 2.48 15.89 25.50", "H 1.12 17.95 25.04", "H -0.37 17.06 25.37", "H 1.91 17.53 27.40", "H 0.43 16.62 27.73", "H 0.54 19.59 26.91", "H -0.94 18.69 27.22", "H -0.19 18.27 29.60", "H 1.30 19.17 29.29", "H -0.07 21.22 28.73", "H -1.55 20.32 29.05", "H -0.85 20.00 31.46", "H -0.92 21.73 31.03", "H 0.65 20.90 31.14", "H 2.88 0.91 13.47", "H 8.31 10.18 13.86", "H 7.57 4.23 13.46"]}, "run_times": ["rev-vdW-DF2 relaxation of a molecule in VASP, with the learned potential PET-MAD-S choosing the steps, 2 runs (57 atoms): 377 to 434 s each on 32 vCPUs (AMD EPYC).", "single points of a molecule in VASP, in rev-vdW-DF2, optB88-vdW, BEEF-vdW (57 atoms): 462 s on 32 vCPUs (AMD EPYC).", "single points of a molecule in VASP, in r²SCAN+rVV10 (57 atoms): 810 s on 32 vCPUs (AMD EPYC).", "search over packings with the learned potential PET-MAD-S and D3, 12 runs (90 to 267 atoms): 552 to 3,592 s each on 32 vCPUs (AMD EPYC, Intel Xeon).", "rev-vdW-DF2 relaxation in VASP, with the learned potential PET-MAD-S choosing the steps, 15 runs (72 to 267 atoms): 536 to 5,951 s each on 32 vCPUs (AMD EPYC, Intel Xeon).", "single points in VASP, in rev-vdW-DF2, optB88-vdW, BEEF-vdW, 5 runs (72 to 267 atoms): 750 to 2,554 s each on 32 vCPUs (AMD EPYC, Intel Xeon).", "single points in VASP, in r²SCAN+rVV10, 6 runs (48 to 267 atoms): 962 to 6,904 s each on 32 vCPUs (AMD EPYC, Intel Xeon).", "single points in VASP, in rev-vdW-DF2, with spin, 3 runs (105 to 267 atoms): 875 to 2,243 s each on 32 vCPUs (AMD EPYC).", "search over packings with the learned potential PET-MAD-S and D3, 6 runs (57 to 105 atoms): 193 to 618 s each on 16 vCPUs (AMD EPYC, Intel Xeon).", "rev-vdW-DF2 relaxation in VASP, with the learned potential PET-MAD-S choosing the steps, 3 runs (48 atoms): 785 to 1,135 s each on 16 vCPUs (AMD EPYC, Intel Xeon).", "single points in VASP, in rev-vdW-DF2, optB88-vdW, BEEF-vdW (48 atoms): 2,046 s on 16 vCPUs (Intel Xeon)."]}